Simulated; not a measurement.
{"material": "P4₂/n Zr₃Ge(110) on R3m BaTiO₃(11-20)", "family": "metals on semiconductors and insulators", "design": {"substrate": "BaTiO3 R3m", "film": "Zr3Ge", "fit": 1}, "method": "One abrupt interface between two stoichiometric slabs in vacuum, at 0 K, with the film strained to the substrate. Indices are on the axes of each space group's standard setting. Each crystal was relaxed beforehand in r²SCAN+rVV10 in VASP. The learned potential PET-MAD ranked its faces and endings, and with D3 chose the arrangement, and but for magnetic metals and some other magnets set the film's thinning and inner displacements and each slab's far face, which DFT holds as they are. r²SCAN+rVV10 in our DFT code (PAW, 480 eV, dipole correction) relaxed up to 6 Å on each side of the interface, and the same atoms of each slab alone, for up to three pairs of endings. The values are those of the pair with the highest work of separation less the cost of its two cuts, which is the potential's less what the bare slabs gain in DFT. Band edges are those of the unstrained bulk crystals in HSE06, plus any spin–orbit shift from r²SCAN in VASP, lined up by the atoms' potentials in each slab's middle, and followed to the interface along any field there.", "check_against_measurements": {"summary": "The barriers were compared with published measurements on 249 pairs, whatever face was measured and with a pair's two barriers related by its measured gap, and were 0.45 eV off for electrons and 0.53 for holes (root mean square), with the largest misses on wide gaps. Their differences between two substrates under one metal beat predicting none, though for electrons only narrowly without the gaps of over 5 eV, but those between two metals on one substrate didn't: they were 0.44 eV off against 0.38, though 70% of those measured at 0.2 eV or more had the right sign. The works were compared with those of 62 pairs, mostly from liquid drops on ceramics or glass and then raised by 28% (the median by which the solid metals' calculated surface energies exceed their liquids' measured surface tensions), and were 0.76 J/m² too high on average, most of all on nitrides, SiC and diamond, and their differences were worse than predicting none (1.04 against 0.54 J/m²). The dipole is unchecked. Where two metals' barriers were calculated to differ by 0.65 eV or more, the measured difference was typically a third of that, so a ranking of metals is the calculation's, and may not hold in real contacts. The 25 electron barriers that were calculated at 0.6 eV or less, with 1.5 eV or more for holes, were 0.5 eV too low on average. About a fifth of the library was added after this comparison: most of its magnets, ordered alloys and semimetals, every crystal of over 24 atoms, and those with Pr, Nd or a noble gas. Eleven electron barriers with those metals, seven of them Cr's, were then 0.77 eV off, or 0.43 without Cr on BN, which was 2.2 eV too low. Three more were stopped unfinished.", "properties": {"electron barrier": {"bar": "missed, with an error in a change of substrate of 0.63 eV, against a bar of 0.40 and 1.31 for predicting no change", "least_change_taken_as_resolved": "0.65 eV"}, "hole barrier": {"bar": "missed, with an error in a change of substrate of 0.80 eV, against a bar of 0.40 and 1.71 for predicting no change", "least_change_taken_as_resolved": "0.8 eV"}}, "failed": {"a barrier's change between two metals on one substrate": "an error of 0.44 eV, against a bar of 0.40 and 0.38 for predicting no change", "work of separation": "an error in a change of 1.04 J/m², against a bar of 0.45 and 0.54 for predicting no change"}}, "known_limit": "Against measurements of liquid metals on crystals with a gap, this method's works of separation did worse than predicting no change. They are those of ideal, clean faces, and can be many times the measured ones, above all on diamond, SiC and nitrides.", "warnings": ["Only those faces of Zr₃Ge that have small cells were tried, so it may have one of lower energy.", "Nothing tests how far the two crystals would react in time, or whether this interface could be grown. Other faces, endings or oxygen contents can give very different values."], "caution": "Some of these results are doubtful; see the notes after them.", "substrate": {"formula": "BaTiO3", "space_group": "R3m", "lattice_lengths_A": [5.654, 5.654, 6.944], "face": "(11-20)", "cells_in_the_ending": 1, "outer_planes_before_relaxing": "O, BaTiO at 1.4 Å, O₂ at 2.8 Å (the cut goes through a plane of O₂, and leaves it partly filled, with O)", "on_the_relaxed_bare_face": "each element's outermost atom lies at a depth of 0.0 Å for O, 1.0 Å for Ba and 1.2 Å for Ti", "hse06_gap_eV": 3.67, "r2scan_rvv10_gap_without_spin_orbit_coupling_eV": 2.6, "spin_orbit_coupling_included": true, "bare_ionisation_energy_eV": 7.01, "bare_electron_affinity_eV": 3.35}, "film": {"formula": "Zr3Ge", "space_group": "P4_2/n", "lattice_lengths_A": [11.079, 11.079, 5.46], "face": "(110)", "cells_in_the_ending": 1, "outer_planes_before_relaxing": "Zr₄, Zr₄ at 0.5 Å, Zr₂ at 1.8 Å, Ge₂ at 2.3 Å", "on_the_relaxed_bare_face": "each element's outermost atom lies at a depth of 0.0 Å for Zr and 2.2 Å for Ge", "note": "The lattice lengths are the unstrained crystal's, and the bare levels the strained film's.", "bare_work_function_eV": 3.78}, "fit": "1 cell of Zr₃Ge(110) on 4 of BaTiO₃(11-20), with [001] along [1-102], in 90.7 Å² and 204 atoms; the film is strained by +3.8% and +2.1% in the plane and −2.1% along its normal", "values": {"electron_barrier_eV": 0.23, "hole_barrier_eV": 3.44, "work_of_separation_J_per_m2": 2.49, "shortest_distance_across_A": 2.09, "interface_dipole_eV": 0.2}, "standard_errors": {"electron_barrier_eV": 0.2, "hole_barrier_eV": 0.2, "interface_dipole_eV": 0.2}, "definitions": {"electron_barrier_eV": "The substrate's conduction edge less the Fermi level.", "hole_barrier_eV": "The Fermi level less the substrate's valence edge.", "work_of_separation_J_per_m2": "The energy to part the interface into two relaxed slabs, with the film still strained.", "shortest_distance_across_A": "The shortest distance between an atom of the substrate and one of the film.", "interface_dipole_eV": "How far joining raises the film's levels against the substrate's, from where a common vacuum level puts them.", "standard_errors": "Rough allowances for tied endings, a field in a slab, charge in r²SCAN's bands or a semimetal's gap on the k-mesh. They aren't statistical, and leave out the method's own error."}, "search": ["the learned potential PET-MAD, with D3's dispersion, relaxed 48 placings of 3 pairs of endings, and has a work of separation of 2.67 J/m² for this one", "BaTiO₃ ends, before relaxing and in one cell of its face, in O, BaTiO at 1.4 Å, O₂ at 2.8 Å (the cut goes through a plane of O₂, and leaves it partly filled, with O)", "Zr₃Ge ends, before relaxing and in one cell of its face, in Zr₄, Zr₄ at 0.5 Å, Zr₂ at 1.8 Å, Ge₂ at 2.3 Å"], "other_endings": ["in the same DFT with Zr₃Ge ending in Zr₄, Zr₂Ge₂ at 0.5 Å, Ge₂ at 1.1 Å, Zr₂ at 1.6 Å, which ranks 0.33 J/m² behind: electron barrier 0.22 eV, hole barrier 3.44 eV, dipole −0.03 eV and work of separation 2.04 J/m², with a bare work function of 3.54 eV for Zr₃Ge and Zr–O nearest across (its joined cell's furthest atom, of O, moved 1.33 Å; less sure, for charge in r²SCAN's own bands and a rearranged joined cell)", "in the same DFT with Zr₃Ge ending in Zr₂, Ge₂ at 0.5 Å, Zr₂Ge₂ at 1.2 Å, Zr₄ at 1.6 Å, which ranks 0.75 J/m² behind: electron barrier 0.25 eV, hole barrier 3.42 eV, dipole +0.11 eV and work of separation 1.74 J/m², with a bare work function of 3.71 eV for Zr₃Ge and Zr–O nearest across (its joined cell's furthest atom, of O, moved 2.24 Å; less sure, for charge in r²SCAN's own bands and a rearranged joined cell)"], "bonding": "shortest distance across 2.09 Å (Zr–O, the film's atom first); contacts within 1.17 times their covalent radii and 0.7 Å of both atoms' shortest: Zr–O 18.8 per nm² at 2.09–2.44 Å, Zr–Ti 1.1 per nm² at 2.81 Å", "structure": {"cell_A": [[0.015, 5.664, 0.0], [-16.006, 0.0, 0.0], [0.0, 0.0, 48.0]], "symbols": "O Ba Ti O O O Ba Ti O O O Ba Ti O O O Ba Ti O O O Ba Ti O O O Ba Ti O O O Ba Ti O O O Ba Ti O O O Ba Ti O O O Ba Ti O O O Ba Ti O O O Ba Ti O O O Ba Ti O O O Ba Ti O O O Ba Ti O O O Ba Ti O O O Ba Ti O O O Ba Ti O O O Ba Ti O O O Ba Ti O O O Ba Ti O O O Ba Ti O O O Ba Ti O O O Ba Ti O O O Ba Ti O O O Ba Ti O O O Ba Ti O O O Ba Ti O O Zr Zr Ge Ge Zr Zr Ge Ge Zr Zr Zr Zr Zr Zr Zr Zr Ge Ge Zr Zr Ge Ge Zr Zr Zr Zr Zr Zr Zr Zr Zr Zr Zr Zr Ge Ge Zr Zr Ge Ge Zr Zr Zr Zr Zr Zr Zr Zr Ge Ge Zr Zr Ge Ge Zr Zr Zr Zr Zr Zr Zr Zr Zr Zr", "substrate_atoms": 140, "positions_from_the_learned_potential_A": [[-10.03, 4.23, 6.84], [-8.01, 5.64, 7.88], [-10.0, 3.03, 8.1], [-8.04, 2.67, 8.02], [-10.03, 4.16, 9.51], [-10.05, 1.24, 9.36], [-8.0, 2.82, 10.87], [-9.95, 0.08, 10.82], [-8.06, 5.61, 10.82], [-10.04, 1.34, 12.24], [-10.04, 4.17, 12.27], [-7.99, 5.66, 13.67], [-9.96, 2.89, 13.67], [-8.06, 2.77, 13.67], [-10.04, 4.17, 15.07], [-10.04, 1.34, 15.1], [-8.0, 2.83, 16.5], [-9.97, 0.05, 16.5], [-8.06, 5.6, 16.5], [-10.04, 1.34, 17.89], [-10.04, 4.17, 17.93], [-7.99, 5.66, 19.32], [-9.96, 2.89, 19.32], [-8.06, 2.77, 19.32], [-10.02, 4.21, 20.75], [-10.03, 1.38, 20.78], [-8.01, 2.8, 22.08], [-10.02, 5.65, 22.06], [-8.03, 5.63, 22.15], [-10.04, 1.38, 23.62], [-10.04, 4.23, 23.61], [-8.1, 5.62, 24.84], [-10.03, 2.79, 24.83], [-8.13, 2.75, 25.08], [-10.06, 4.23, 26.67], [-6.03, 4.23, 6.84], [-4.01, 5.64, 7.88], [-6.0, 3.03, 8.1], [-4.04, 2.67, 8.02], [-6.03, 4.16, 9.51], [-6.05, 1.24, 9.36], [-4.0, 2.82, 10.87], [-5.95, 0.08, 10.82], [-4.06, 5.61, 10.82], [-6.04, 1.34, 12.24], [-6.03, 4.17, 12.27], [-3.99, 5.66, 13.67], [-5.96, 2.89, 13.67], [-4.06, 2.77, 13.67], [-6.03, 4.17, 15.07], [-6.04, 1.34, 15.1], [-4.0, 2.83, 16.5], [-5.96, 0.05, 16.5], [-4.05, 5.6, 16.5], [-6.04, 1.34, 17.89], [-6.03, 4.17, 17.93], [-3.99, 5.66, 19.32], [-5.96, 2.89, 19.32], [-4.06, 2.77, 19.32], [-6.0, 4.21, 20.76], [-6.01, 1.38, 20.81], [-4.01, 2.79, 22.18], [-6.03, 5.63, 22.12], [-3.99, 5.63, 22.23], [-6.07, 1.36, 23.66], [-6.06, 4.22, 23.58], [-4.05, 5.63, 24.87], [-6.14, 2.78, 24.9], [-4.14, 2.84, 25.21], [-6.39, 4.15, 26.41], [-2.03, 4.23, 6.84], [-0.0, 5.64, 7.88], [-2.0, 3.03, 8.1], [-0.04, 2.67, 8.02], [-2.03, 4.16, 9.51], [-2.04, 1.24, 9.36], [0.0, 2.82, 10.87], [-1.94, 0.08, 10.82], [-0.06, 5.61, 10.82], [-2.04, 1.34, 12.24], [-2.03, 4.17, 12.27], [0.01, 5.66, 13.67], [-1.95, 2.89, 13.67], [-0.06, 2.77, 13.67], [-2.03, 4.17, 15.07], [-2.04, 1.34, 15.1], [0.0, 2.83, 16.5], [-1.96, 0.05, 16.5], [-0.05, 5.6, 16.5], [-2.04, 1.34, 17.89], [-2.03, 4.17, 17.93], [0.01, 5.66, 19.32], [-1.95, 2.89, 19.32], [-0.06, 2.77, 19.32], [-2.01, 4.21, 20.82], [-2.02, 1.37, 20.88], [-0.03, 2.79, 22.19], [-2.01, 5.61, 22.14], [-0.01, 5.63, 22.23], [-2.01, 1.45, 23.93], [-1.99, 4.24, 23.83], [-15.92, 5.61, 24.82], [-2.05, 2.79, 25.2], [-15.86, 2.81, 25.23], [-2.65, 4.2, 27.08], [-14.03, 4.23, 6.84], [-12.01, 5.64, 7.88], [-14.0, 3.03, 8.1], [-12.05, 2.67, 8.02], [-14.04, 4.16, 9.51], [-14.05, 1.24, 9.36], [-12.0, 2.82, 10.87], [-13.95, 0.08, 10.82], [-12.07, 5.61, 10.82], [-14.04, 1.34, 12.24], [-14.04, 4.17, 12.27], [-11.99, 5.66, 13.67], [-13.96, 2.89, 13.67], [-12.07, 2.77, 13.67], [-14.04, 4.17, 15.07], [-14.04, 1.34, 15.1], [-12.0, 2.83, 16.5], [-13.97, 0.05, 16.5], [-12.06, 5.6, 16.5], [-14.04, 1.34, 17.89], [-14.04, 4.17, 17.93], [-11.99, 5.66, 19.32], [-13.96, 2.89, 19.32], [-12.07, 2.77, 19.32], [-14.03, 4.21, 20.76], [-14.04, 1.38, 20.8], [-12.01, 2.8, 22.06], [-13.98, 5.64, 22.09], [-12.0, 5.63, 22.14], [-13.95, 1.36, 23.65], [-13.95, 4.22, 23.6], [-11.92, 5.6, 24.9], [-13.87, 2.78, 24.85], [-11.93, 2.7, 25.18], [-13.63, 4.1, 26.49], [-2.59, 2.83, 41.15], [-10.6, 0.22, 41.16], [-4.95, 1.43, 40.94], [-12.96, 1.61, 40.95], [-5.36, 4.31, 40.38], [-13.36, 4.4, 40.39], [-0.23, 4.24, 40.4], [-8.24, 4.46, 40.39], [-15.59, 1.49, 40.01], [-7.59, 1.56, 40.0], [-2.54, 0.07, 39.81], [-10.54, 2.96, 39.81], [-2.0, 3.02, 38.24], [-10.02, 0.04, 38.24], [-4.93, 1.73, 38.16], [-12.93, 1.32, 38.17], [-4.31, 4.6, 37.82], [-12.31, 4.11, 37.82], [-15.14, 4.51, 37.81], [-7.14, 4.2, 37.81], [-15.58, 1.73, 37.22], [-7.58, 1.32, 37.22], [-2.08, 0.3, 36.69], [-10.07, 2.75, 36.69], [-5.47, 0.15, 35.5], [-13.46, 2.89, 35.5], [-3.78, 3.14, 35.42], [-11.79, 5.57, 35.42], [-8.76, 5.58, 35.05], [-0.75, 3.13, 35.05], [-7.08, 2.9, 34.98], [-15.1, 0.16, 34.98], [-10.47, 2.74, 33.76], [-2.47, 0.27, 33.78], [-12.95, 1.3, 33.28], [-4.95, 1.73, 33.28], [-13.4, 4.2, 32.7], [-5.37, 4.52, 32.7], [-8.24, 4.13, 32.66], [-0.24, 4.56, 32.65], [-7.61, 1.34, 32.31], [-15.6, 1.67, 32.3], [-10.54, 0.04, 32.21], [-2.53, 2.98, 32.21], [-10.03, 2.93, 30.52], [-2.06, 0.07, 30.73], [-12.91, 1.67, 30.47], [-5.06, 1.46, 30.45], [-12.22, 4.54, 29.97], [-4.37, 4.16, 30.15], [-7.26, 4.39, 30.12], [-15.18, 4.15, 30.15], [-7.85, 1.5, 29.62], [-15.59, 1.3, 29.63], [-10.05, 0.02, 28.37], [-2.01, 2.79, 28.98], [-13.71, 0.02, 27.86], [-4.67, 3.06, 27.32], [-11.82, 2.92, 27.43], [-3.59, 0.21, 28.2], [-0.85, 5.37, 27.86], [-8.28, 3.01, 27.31], [-15.25, 2.75, 27.28], [-6.41, 0.2, 27.67]], "relaxed_positions_A": [[-10.03, 4.23, 6.84], [-8.01, 5.64, 7.88], [-10.0, 3.03, 8.1], [-8.04, 2.67, 8.02], [-10.03, 4.16, 9.51], [-10.05, 1.24, 9.36], [-8.0, 2.82, 10.87], [-9.95, 0.08, 10.82], [-8.06, 5.61, 10.82], [-10.04, 1.34, 12.24], [-10.04, 4.17, 12.27], [-7.99, 5.66, 13.67], [-9.96, 2.89, 13.67], [-8.06, 2.77, 13.67], [-10.04, 4.17, 15.07], [-10.04, 1.34, 15.1], [-8.0, 2.83, 16.5], [-9.97, 0.05, 16.5], [-8.06, 5.6, 16.5], [-10.04, 1.34, 17.89], [-10.04, 4.17, 17.93], [-7.99, 5.66, 19.32], [-9.96, 2.89, 19.32], [-8.06, 2.77, 19.32], [-10.01, 4.22, 20.75], [-10.03, 1.4, 20.78], [-8.01, 2.82, 22.06], [-10.02, 5.66, 22.05], [-8.03, 5.63, 22.16], [-10.03, 1.41, 23.63], [-10.04, 4.25, 23.62], [-8.09, 5.66, 24.87], [-10.04, 2.82, 24.82], [-8.14, 2.76, 25.11], [-10.06, 4.12, 26.7], [-6.03, 4.23, 6.84], [-4.01, 5.64, 7.88], [-6.0, 3.03, 8.1], [-4.04, 2.67, 8.02], [-6.03, 4.16, 9.51], [-6.05, 1.24, 9.36], [-4.0, 2.82, 10.87], [-5.95, 0.08, 10.82], [-4.06, 5.61, 10.82], [-6.04, 1.34, 12.24], [-6.03, 4.17, 12.27], [-3.99, 5.66, 13.67], [-5.96, 2.89, 13.67], [-4.06, 2.77, 13.67], [-6.03, 4.17, 15.07], [-6.04, 1.34, 15.1], [-4.0, 2.83, 16.5], [-5.96, 0.05, 16.5], [-4.05, 5.6, 16.5], [-6.04, 1.34, 17.89], [-6.03, 4.17, 17.93], [-3.99, 5.66, 19.32], [-5.96, 2.89, 19.32], [-4.06, 2.77, 19.32], [-6.0, 4.22, 20.76], [-6.03, 1.4, 20.8], [-3.99, 2.82, 22.18], [-6.03, 5.65, 22.09], [-4.01, 5.64, 22.22], [-6.09, 1.4, 23.65], [-6.09, 4.26, 23.62], [-4.02, 5.69, 24.86], [-6.14, 2.83, 24.85], [-4.2, 2.89, 25.22], [-6.47, 4.08, 26.5], [-2.03, 4.23, 6.84], [-0.0, 5.64, 7.88], [-2.0, 3.03, 8.1], [-0.04, 2.67, 8.02], [-2.03, 4.16, 9.51], [-2.04, 1.24, 9.36], [0.0, 2.82, 10.87], [-1.94, 0.08, 10.82], [-0.06, 5.61, 10.82], [-2.04, 1.34, 12.24], [-2.03, 4.17, 12.27], [0.01, 5.66, 13.67], [-1.95, 2.89, 13.67], [-0.06, 2.77, 13.67], [-2.03, 4.17, 15.07], [-2.04, 1.34, 15.1], [0.0, 2.83, 16.5], [-1.96, 0.05, 16.5], [-0.05, 5.6, 16.5], [-2.04, 1.34, 17.89], [-2.03, 4.17, 17.93], [0.01, 5.66, 19.32], [-1.95, 2.89, 19.32], [-0.06, 2.77, 19.32], [-2.01, 4.22, 20.82], [-2.03, 1.39, 20.88], [-0.03, 2.81, 22.17], [-2.01, 5.63, 22.14], [-0.0, 5.64, 22.2], [-2.01, 1.49, 23.94], [-2.0, 4.28, 23.85], [-15.94, 5.68, 24.8], [-1.99, 2.86, 25.22], [-15.88, 2.89, 25.24], [-2.62, 4.04, 27.04], [-14.03, 4.23, 6.84], [-12.01, 5.64, 7.88], [-14.0, 3.03, 8.1], [-12.05, 2.67, 8.02], [-14.04, 4.16, 9.51], [-14.05, 1.24, 9.36], [-12.0, 2.82, 10.87], [-13.95, 0.08, 10.82], [-12.07, 5.61, 10.82], [-14.04, 1.34, 12.24], [-14.04, 4.17, 12.27], [-11.99, 5.66, 13.67], [-13.96, 2.89, 13.67], [-12.07, 2.77, 13.67], [-14.04, 4.17, 15.07], [-14.04, 1.34, 15.1], [-12.0, 2.83, 16.5], [-13.97, 0.05, 16.5], [-12.06, 5.6, 16.5], [-14.04, 1.34, 17.89], [-14.04, 4.17, 17.93], [-11.99, 5.66, 19.32], [-13.96, 2.89, 19.32], [-12.07, 2.77, 19.32], [-14.02, 4.21, 20.76], [-14.04, 1.39, 20.8], [-12.01, 2.81, 22.06], [-13.98, 5.66, 22.09], [-11.99, 5.63, 22.15], [-13.94, 1.39, 23.64], [-13.95, 4.26, 23.63], [-11.93, 5.64, 24.93], [-13.86, 2.81, 24.85], [-11.91, 2.67, 25.18], [-13.57, 3.99, 26.56], [-2.63, 2.7, 41.18], [-10.64, 0.09, 41.19], [-4.99, 1.3, 40.98], [-13.0, 1.48, 40.98], [-5.4, 4.18, 40.42], [-13.4, 4.27, 40.42], [-0.27, 4.11, 40.44], [-8.28, 4.34, 40.43], [-15.63, 1.36, 40.04], [-7.63, 1.43, 40.04], [-2.58, -0.05, 39.85], [-10.58, 2.84, 39.85], [-2.04, 2.89, 38.27], [-10.06, -0.09, 38.28], [-4.97, 1.6, 38.2], [-12.97, 1.19, 38.2], [-4.35, 4.47, 37.85], [-12.35, 3.98, 37.86], [-15.18, 4.38, 37.85], [-7.18, 4.08, 37.84], [-15.62, 1.6, 37.26], [-7.62, 1.19, 37.25], [-2.12, 0.17, 36.73], [-10.11, 2.63, 36.72], [-5.51, 0.02, 35.54], [-13.5, 2.76, 35.54], [-3.82, 3.01, 35.46], [-11.83, 5.44, 35.46], [-8.8, 5.46, 35.08], [-0.79, 3.0, 35.08], [-7.12, 2.77, 35.01], [-15.14, 0.03, 35.02], [-10.51, 2.61, 33.8], [-2.51, 0.14, 33.81], [-12.99, 1.17, 33.31], [-4.99, 1.6, 33.32], [-13.44, 4.07, 32.74], [-5.41, 4.4, 32.74], [-8.28, 4.0, 32.69], [-0.29, 4.43, 32.69], [-7.65, 1.21, 32.34], [-15.64, 1.54, 32.34], [-10.58, -0.09, 32.25], [-2.57, 2.85, 32.25], [-10.03, 2.83, 30.56], [-2.04, -0.07, 30.72], [-12.9, 1.56, 30.48], [-5.04, 1.34, 30.48], [-12.26, 4.43, 30.03], [-4.38, 4.07, 30.14], [-7.27, 4.31, 30.17], [-15.18, 4.04, 30.18], [-7.82, 1.45, 29.62], [-15.59, 1.19, 29.64], [-10.08, -0.06, 28.54], [-2.03, 2.72, 28.99], [-13.73, -0.06, 27.87], [-4.66, 3.04, 27.33], [-11.79, 2.91, 27.52], [-3.57, 0.15, 28.18], [-0.83, 5.22, 27.86], [-8.26, 3.02, 27.37], [-15.23, 2.7, 27.3], [-6.36, 0.11, 27.75]], "largest_force_eV_per_A": 0.075}, "notes_on_the_results": {"warnings": ["BaTiO₃'s bare levels, and so the dipole, are those of its partly filled plane, and may be far from a real surface's. So may the line-up, where the crystals hardly bond.", "The Fermi level has reached r²SCAN's own conduction band, whose carriers hold it back, so the barriers are less sure. The edges are read just behind the relaxed atoms."]}, "run_times": ["structure search with the learned potential PET-MAD and D3 (204 atoms): 489 s on 16 vCPUs (Intel Xeon).", "r²SCAN+rVV10 potentials and edges of a bulk crystal in our DFT code (5 atoms): 8 s on 16 vCPUs (Intel Xeon).", "HSE06 band edges of a bulk crystal in our DFT code (5 atoms): 6 s on 16 vCPUs (AMD EPYC).", "r²SCAN+rVV10 relaxation of a slab in our DFT code, 7 runs (64 to 204 atoms): 158 to 1,964 s each on 16 vCPUs (Intel Xeon).", "r²SCAN+rVV10 single point of a slab in our DFT code, 3 runs (204 atoms): 234 to 281 s each on 60 vCPUs (Intel Xeon).", "r²SCAN+rVV10 single point of a slab in our DFT code, 4 runs (64 to 140 atoms): 82 to 213 s each on 16 vCPUs (Intel Xeon)."]}